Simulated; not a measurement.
{"title": "Electromigration barriers: the divacancy in Al2Sc", "crystal": {"formula": "Al2Sc", "structure": "C15", "space group": "Fd-3m (227)", "r²SCAN conventional cell's edges in Å, and its angles": [7.557, 7.557, 7.557, 90.0, 90.0, 90.0]}, "method": "Plane-wave PAW DFT in our DFT code, in a periodic cell of 96 sites, at the perfect crystal's lattice at 0 K, with no spin–orbit coupling or zero-point energy. The learned potential PET-MAD proposed the starting structures, and gives none of the values. Structures and vibrations are r²SCAN's, without spin, with 0.25 eV of Gaussian smearing and k-points about 0.24 Å⁻¹ apart. Energies are single points on an interpolated mesh that is three times as fine, extrapolated from 0.15 eV of smearing to none, each with a search for lower electronic and magnetic states at 0.42 Å⁻¹. PBEsol and RPBE take those structures, scaled to their own volumes of the crystal. The smooth cutoff's middle is 360 eV in r²SCAN and 360 eV in the others. Each energy is corrected to zero pressure, by r²SCAN's stress and bulk modulus. The vibrations of form 2, the saddle of hop 2 and the saddle of hop 4 were run separately, in 12 minutes on an H100, and aren't among its listed runs.", "lab_check": "This method missed its lab check. The main method differed from the measured values of 12 energies of vacancies' formation and migration by 12% on average; 5 elements' activation energies of self-diffusion by 3% on average; 5 elements' diffusion coefficients at high temperatures by a factor of 6.9 on average (all too low); 7 tracers' activation energies in compounds by 27% on average (5 too high); and 4 tracers' diffusion coefficients in compounds by a factor of 110 on average (all too low). Those are in Al, Co, Cu, Mo, MoSi2, Ni2Si, Ni3Al, NiAl, TiAl and W, and we found no firm value for Ru, Rh or Ir. Only the compounds' tracers were outside our limits. Compounds were taken as exactly stoichiometric, though a slight excess of one element can move their energies by more than these misses.", "our_tests": "In r²SCAN, in five or six crystals of high symmetry, cells of over twice the size moved 24 single defects' formation energies by 2% on average (0.13 eV at most), and 10 vacancies' barriers by 2% (0.08 eV). One of those cells' 9 searches for an interstitial missed its lowest form, by 0.2 eV. Denser k-points moved such energies by under 1% on average, and prefactors by up to threefold. A second search, on another potential, repeated 20 of 20 defects' barriers, and VASP's single points differed on 13 by under 1% on average (0.04 eV at most). A search can still miss a lower form or route. ", "about": "As this defect travels it carries 1 Al atom the other way and 1 Sc atom the other way. A migration barrier is the highest saddle of the lowest route found on which the defect advances without end, over the lowest form that has the same atoms, which needn't lie on that route. How much it carries depends on its number too, so the activation energy adds its formation energy, with atoms taken from or given to the bulk. That is an effective energy at 300 °C, with the chemical potentials that the bulk's single defects set at the exact composition. Rates are from classical harmonic transition-state theory, with the forms in equilibrium with each other, and are poor for barriers under about 0.15 eV. All methods use r²SCAN's vibrations of all the free atoms, in which any mode under 1.0 THz counts as that, but for a saddle's unstable one. Diffusion is that of a walk on the listed hops. A hop with no prefactor of its own takes that of r²SCAN's limiting one, and a form with no vibrations of its own takes the entropy of r²SCAN's lowest. The walk's count of parallel paths can be threefold off. The temperatures stand for a working chip, an accelerated test and the hottest step in making its wiring, at zero pressure. The current's force isn't calculated here. Lengths are in Å, volumes in Å³, charges in e and moments in μB. Bader charges are rough, and are left out where the program found their basins unstable.", "search": {"about": "The potential tried hops of near atoms of either element into an empty site, and of two in a chain where one alone fell back. The defect had to stay within about 5 Å across, with at most three further misplaced atoms or empty sites. It sought no saddle over 7 eV. r²SCAN screened the likely hops by single points, and refined the lowest routes by climbing-image elastic bands.", "on the potential": {"forms": 53, "elastic bands": 159}, "in r²SCAN": {"single points": 15, "relaxations": 3, "elastic bands": 4}}, "effective formation energy of its lowest form, eV": {"r²SCAN": 3.38, "PBEsol": 3.42, "RPBE": 3.04, "spread": "0.38 eV, or 12% of their mean size"}, "binding energy of form 1 against its parts far apart (Al vacancy and Sc vacancy), in eV, positive if bound": {"r²SCAN": 0.23, "PBEsol": 0.2, "RPBE": 0.18}, "supercell": [[7.557, 7.557, 7.557], [-7.557, 7.557, 7.557], [-7.557, -7.557, 7.557]], "perfect crystal, in r²SCAN": {"Al": {"mean Bader charge": -0.68, "mean Bader volume": 20.5}, "Sc": {"mean Bader charge": 1.36, "mean Bader volume": 12.9}}, "forms, with energies over each method's lowest": [{"form": 1, "energy, eV": {"r²SCAN": 0.0, "PBEsol": 0.0, "RPBE": 0.0}, "in r²SCAN": {"parts": [{"part": "Al vacancy", "neighbours": {"Al": "2 at 2.54, 1 at 2.57, 2 at 2.61, 1 at 2.71", "Sc": "2 at 3.14, 3 at 3.19"}, "neighbours in the perfect cell": {"Al": "6 at 2.67", "Sc": "6 at 3.13"}}, {"part": "Sc vacancy", "neighbours": {"Sc": "1 at 3.11, 1 at 3.16, 2 at 3.21", "Al": "2 at 3.14, 8 at 3.16 to 3.19, 1 at 3.20"}, "neighbours in the perfect cell": {"Al": "12 at 3.13", "Sc": "4 at 3.27"}}], "the parts' distances from each other": [3.13], "structure": {"elements, in order": "Al63Sc31", "positions": [[-2.7692, 10.4603, 10.4599], [-4.6563, -2.8314, 10.408], [2.9012, 2.851, 4.7254], [0.9217, 4.6971, 8.5394], [0.931, 2.8058, 6.6378], [-0.987, 4.7034, 6.6428], [-0.9599, 2.8176, 8.5179], [4.7493, 8.5111, 8.5112], [4.7829, 6.6399, 6.6396], [-4.7012, 0.9679, 14.1829], [2.8557, 6.6261, 8.5249], [0.898, 0.9059, 12.3011], [-6.6275, 6.6019, 17.9431], [-0.9664, 0.9254, 10.3965], [-1.0471, -1.0359, 12.2245], [-2.8354, -2.8344, 4.7174], [-10.4071, 2.8397, 10.3784], [2.8261, 4.7202, 10.3917], [-4.7368, -4.7371, 4.7174], [0.978, 0.975, 4.7086], [-6.6136, 6.6183, 10.3862], [-0.9257, 0.966, 2.8475], [-0.9373, -0.9312, 4.7207], [-2.8352, 4.7172, 12.2795], [-2.85, 2.8214, 10.3966], [-4.7367, 4.7173, 10.3768], [-4.7307, 2.8347, 12.2772], [0.9511, 8.4961, 12.2721], [0.9438, 6.6104, 10.3787], [-0.9303, 8.4978, 10.3802], [-0.9406, 6.6032, 12.2757], [-2.8306, 4.7294, 4.7295], [-2.8114, 2.8451, 2.8452], [-4.7143, 4.721, 17.9415], [-4.7142, 2.8276, 4.721], [-6.5792, -2.8482, 8.532], [-6.6137, -4.7277, 6.6183], [-0.9373, 4.7209, 14.1828], [-8.4827, -4.7094, 8.5231], [-2.8455, 0.9377, 8.5105], [-2.8293, -0.9388, 6.6082], [-4.7252, 0.9472, 6.617], [-4.7159, -0.9432, 8.5124], [-6.6057, 4.7151, 16.0529], [-6.6131, 2.8218, 14.1673], [-8.4975, 4.7188, 14.1602], [-8.4872, 2.8232, 16.0546], [-2.8456, 8.5107, 16.0515], [-2.8292, 6.6083, 14.175], [-4.7159, 8.5124, 14.1708], [-4.725, 6.6169, 16.0612], [-6.6589, 4.744, 8.463], [-6.6276, 2.8293, 6.6016], [-1.0469, 12.2245, 14.0778], [-8.5236, 2.8398, 8.4822], [-2.8388, 8.5269, 8.5269], [-2.8279, 6.6235, 6.6234], [-12.2814, 0.9459, 14.1733], [-4.7243, 6.6161, 8.5029], [-6.6352, 0.9829, 12.2536], [-6.6263, -0.9191, 10.3625], [-8.5171, 0.9613, 10.3745], [-8.5441, -0.9141, 12.2601], [0.0202, 0.015, 0.0152], [1.9002, 1.9006, 1.9005], [-3.7634, 0.0046, 3.7906], [-1.8715, 1.9099, 5.6676], [0.1068, 3.8665, 3.8666], [-3.7663, -3.7814, 7.5561], [-1.8756, -1.8754, 9.3905], [0.0027, -0.0077, 7.5552], [1.8742, 1.893, 9.4412], [3.7057, 3.8096, 7.5537], [-1.9085, -1.8903, 1.8624], [-7.5544, -0.0018, 7.5494], [-5.683, 1.8844, 9.4496], [-3.8004, 3.7762, 7.5597], [-1.8832, 5.6635, 9.4371], [0.0662, 7.4914, 7.4909], [1.8998, 9.4233, 9.4235], [-3.8516, -0.0033, 11.3665], [-1.9081, 1.8628, 13.2237], [-0.0142, 3.7661, 11.3544], [-5.6627, -1.8974, 5.6655], [-11.3576, 0.0026, 11.3331], [-9.4404, 1.8803, 13.2202], [-7.5711, 3.7976, 11.3232], [-5.6623, 5.6657, 13.2163], [-3.7662, 7.5559, 11.3324], [-1.8756, 9.3908, 13.2384], [0.0539, 11.3073, 11.3068], [-5.6949, 5.6599, 5.66], [-3.7635, 3.7906, 15.1186], [-9.4283, -1.8892, 9.4671]]}}}, {"form": 2, "energy, eV": {"r²SCAN": 0.1, "PBEsol": 0.06, "RPBE": 0.06}, "in r²SCAN": {"parts": ["Al vacancy", "Sc vacancy"], "the parts' distances from each other": [4.91], "its vibrations' entropy over form 1's, with thermal expansion, in k": 0.5, "its share of these defects at 300 °C": 0.19}}, {"form": 3, "energy, eV": {"r²SCAN": 0.14, "PBEsol": 0.1, "RPBE": 0.1}, "in r²SCAN": {"parts": ["Al vacancy", "Sc vacancy"], "the parts' distances from each other": [4.91]}}], "hops, with energies likewise": [{"hop": 1, "from form": 2, "to form": 1, "moves": ["Al goes 2.39 Å along about ⟨101⟩, from Al's site to Al's site"], "saddle, eV": {"r²SCAN": 0.58, "PBEsol": 0.43, "RPBE": 0.45}}, {"hop": 2, "from form": 1, "to form": 1, "moves": ["Al goes 2.55 Å along about ⟨101⟩, from Al's site to Al's site"], "saddle, eV": {"r²SCAN": 0.76, "PBEsol": 0.57, "RPBE": 0.59}, "r²SCAN Vineyard prefactor from form 1, THz": 26.0}, {"hop": 3, "from form": 1, "to form": 1, "moves": ["Sc goes 3.15 Å along about ⟨1-11⟩, from Sc's site to Sc's site"], "saddle, eV": {"r²SCAN": 0.85, "PBEsol": 0.81, "RPBE": 0.74}, "r²SCAN Vineyard prefactor from form 1, THz": 5.6}, {"hop": 4, "from form": 1, "to form": 2, "moves": ["Sc goes 2.97 Å along about ⟨111⟩, from Sc's site to Sc's site"], "saddle, eV": {"r²SCAN": 0.94, "PBEsol": 0.89, "RPBE": 0.82}, "r²SCAN Vineyard prefactor from form 1, THz": 3.6}], "directions": {"in any direction": {"the hops in one period of r²SCAN's route, each in some orientation and sense": [3, 2, 3, 2], "limiting hop": {"r²SCAN": 3, "PBEsol": 3, "RPBE": 3}, "migration barrier, eV": {"r²SCAN": 0.85, "PBEsol": 0.81, "RPBE": 0.74, "spread": "0.11 eV, or 13% of their mean size"}, "activation energy, with its formation, eV": {"r²SCAN": 4.23, "PBEsol": 4.23, "RPBE": 3.79, "spread": "0.45 eV, or 11% of their mean size"}, "r²SCAN migration volume": 1.8, "rates": {"r²SCAN unstable mode, i THz": 2.3, "r²SCAN Vineyard prefactor from form 1, in the fixed cell, THz": 5.6, "prefactor with thermal expansion, as used, THz": 8.9, "log10 of the passages over one such saddle each way, per second, over the number of defects in the lowest form": {"100 °C": {"r²SCAN": 1.5, "PBEsol": 2.0, "RPBE": 2.9, "spread": 1.4}, "300 °C": {"r²SCAN": 5.5, "PBEsol": 5.8, "RPBE": 6.4, "spread": 0.9}, "400 °C": {"r²SCAN": 6.6, "PBEsol": 6.9, "RPBE": 7.4, "spread": 0.8}}}, "log10 of the defect's own diffusion coefficient at 300 °C, in cm²/s": {"r²SCAN": -10.0, "PBEsol": -9.7, "RPBE": -9.2}, "limiting saddle, in r²SCAN": {"moving atoms": [{"element": "Sc", "off the straight line": 0.29, "neighbours": {"Al": "2 at 2.80, 2 at 2.91, 1 at 2.97, 2 at 3.46"}}], "structure": {"elements, in order": "Al63Sc31", "positions": [[-2.7717, 10.4569, 10.449], [-4.6297, -2.7895, 10.5419], [2.8197, 2.6539, 4.5641], [0.9015, 4.723, 8.5448], [0.871, 2.7501, 6.6072], [-0.9542, 4.7146, 6.6238], [-0.9616, 2.8279, 8.5145], [4.7334, 8.553, 8.5253], [4.8821, 6.7924, 6.6265], [-4.7178, 0.9349, 14.1699], [2.8389, 6.696, 8.5751], [0.9215, 0.9268, 12.2837], [-6.6141, 6.6242, 17.9325], [-0.9511, 0.9408, 10.3899], [-1.0028, -1.0108, 12.2179], [-2.846, -2.8408, 4.7213], [-10.3773, 2.81, 10.4245], [2.8224, 4.7315, 10.4004], [-4.7352, -4.7333, 4.7119], [0.921, 0.8931, 4.7129], [-6.6425, 6.5905, 10.3704], [-0.9458, 0.9446, 2.8351], [-0.9678, -0.9625, 4.7025], [-2.8336, 4.7231, 12.2798], [-2.843, 2.83, 10.3944], [-4.7492, 4.7091, 10.3745], [-4.7272, 2.8314, 12.2817], [0.9346, 8.5026, 12.2872], [0.9317, 6.6182, 10.4078], [-0.9436, 8.5054, 10.3972], [-0.9481, 6.6161, 12.2892], [-2.8321, 4.7301, 4.7352], [-2.8133, 2.8516, 2.8571], [-4.7167, 4.7313, 17.9479], [-4.7259, 2.8304, 4.7253], [-6.5595, -2.8541, 8.569], [-6.6082, -4.7202, 6.6224], [-0.9285, 4.7371, 14.1954], [-8.4811, -4.7013, 8.5318], [-2.841, 0.9435, 8.5116], [-2.8362, -0.9412, 6.6151], [-4.7391, 0.9446, 6.6283], [-4.7073, -0.9503, 8.5394], [-6.611, 4.7231, 16.0571], [-6.6127, 2.8197, 14.1722], [-8.5018, 4.7149, 14.1629], [-8.4863, 2.822, 16.0603], [-2.8178, 8.4717, 16.0757], [-2.8356, 6.6148, 14.1734], [-4.7237, 8.5114, 14.164], [-4.726, 6.6265, 16.0588], [-6.6798, 4.7434, 8.4487], [-6.6503, 2.8395, 6.5965], [-1.0959, 12.2357, 14.0759], [-8.4976, 2.8129, 8.5049], [-2.8375, 8.5193, 8.5247], [-2.8227, 6.6226, 6.6244], [-12.2781, 0.9446, 14.1673], [-4.7331, 6.6095, 8.4974], [-6.6294, 0.9745, 12.264], [-6.6156, -0.9237, 10.3868], [-8.4996, 0.9446, 10.3889], [-8.5352, -0.9209, 12.2665], [0.0151, 0.02, 0.0059], [1.8834, 1.8692, 1.8741], [-3.7762, -0.0055, 3.7869], [-1.8977, 1.8947, 5.6655], [0.0987, 3.8371, 3.8692], [-3.766, -3.7788, 7.5788], [-1.8729, -1.8701, 9.4042], [0.0062, 0.0016, 7.5573], [1.9436, 1.9599, 9.3691], [3.0014, 4.7232, 6.4446], [-1.9799, -1.9479, 1.7906], [-7.5727, 0.0166, 7.5567], [-5.6675, 1.8726, 9.4619], [-3.8109, 3.7794, 7.5578], [-1.8916, 5.6682, 9.4396], [0.0771, 7.4862, 7.5026], [1.8889, 9.4446, 9.44], [-3.8192, 0.014, 11.3841], [-1.8795, 1.9175, 13.2216], [0.0066, 3.778, 11.3378], [-5.6685, -1.8901, 5.7001], [-11.3471, 0.0164, 11.3211], [-9.4319, 1.8728, 13.2364], [-7.5892, 3.785, 11.3071], [-5.6754, 5.6431, 13.2133], [-3.7754, 7.5287, 11.3257], [-1.938, 9.4321, 13.2654], [0.042, 11.3163, 11.319], [-5.6895, 5.6681, 5.6552], [-3.7671, 3.803, 15.1216], [-9.4179, -1.8957, 9.4784]]}}}}, "for reference, copper's vacancy, calculated alike": {"migration barrier, eV": {"r²SCAN": 0.81, "PBEsol": 0.82, "RPBE": 0.69}, "activation energy, with its formation, eV": {"r²SCAN": 1.96, "PBEsol": 2.07, "RPBE": 1.68}}, "run_times": ["r²SCAN relaxation of the crystal, and its stresses in each functional, in our DFT code (6 atoms): 34 s on 16 vCPUs (AMD EPYC).", "r²SCAN relaxation in our DFT code (96 atoms): 10 s on 16 vCPUs (AMD EPYC).", "r²SCAN single point, with a search for lower electronic states, in our DFT code (96 atoms): 374 s on 16 vCPUs (AMD EPYC).", "PBEsol single point, with a search for lower electronic states, in our DFT code (96 atoms): 91 s on 16 vCPUs (Intel Xeon).", "RPBE single point, with a search for lower electronic states, in our DFT code (96 atoms): 99 s on 16 vCPUs (AMD EPYC).", "r²SCAN vibrations in our DFT code, 4 runs (94 to 96 atoms): 9 to 165 s each on one H200.", "search for forms and paths on a learned potential (94 atoms): 1,816 s on 16 vCPUs (AMD EPYC).", "r²SCAN single points on proposed structures in our DFT code, 3 runs (94 atoms): 50 to 129 s each on 16 vCPUs (AMD EPYC).", "r²SCAN relaxation in our DFT code, 3 runs (94 atoms): 7 to 9 s each on one H200.", "r²SCAN climbing-image elastic band in our DFT code, 4 runs (94 atoms): 13 to 18 s each on one H200.", "r²SCAN single point, with a search for lower electronic states, in our DFT code, 7 runs (94 atoms): 20 to 24 s each on one H200.", "PBEsol single point, with a search for lower electronic states, in our DFT code, 7 runs (94 atoms): 10 to 14 s each on one H200.", "RPBE single point, with a search for lower electronic states, in our DFT code, 7 runs (94 atoms): 10 to 14 s each on one H200."]}